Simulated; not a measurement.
{"formula": "RaRh4O8", "space_group": "R-3m", "property": "Bader charges", "method": {"name": "r²SCAN, with Bader's analysis of the density", "program": "our DFT code", "known_error": "In our tests on over 100 crystals, our DFT code's and VASP's mean charges of an element differed by 0.01 e in the median, and by about 0.3 e at most, in perchlorates, where our DFT code's match a calculation with all the electrons."}, "notes": ["Sites are numbered by element in the order of the structure's list, and are given only where an element's atoms differ by 0.05 e or more.", "A Bader charge is not an oxidation state: in a salt it's usually smaller, and in an alloy it also counts how the atoms share the space.", "Our own script averages the atoms' charges, and gives any maximum of the density on a bond between two like atoms of a non-metal or metalloid to those atoms.", "Electrons between the atoms, as in an electride, count as an atom's unless the density has a maximum there.", "The values leave out spin–orbit coupling.", "The remaining notes are on the crystal's structure and ground state.", "Nearly all the compounds of Ra from which the hull is built are copies of like elements' compounds, so a missing competing phase is likelier than usual."], "structure": {"cell": {"a": 6.135, "c": 18.862}, "sites": [["Ra", "3a", 0, 0, 0], ["Rh", "3b", 0, 0, 0.5], ["Rh", "9d", 0.5, 0, 0.5], ["O", "6c", 0, 0, 0.2155], ["O", "18h", 0.1658, 0.8342, 0.5524]], "relaxed_in": "r²SCAN", "starting_structure": "a guess, made by putting other elements into another crystal's structure, with its cell estimated from like compounds, by learned potentials and a fit to DFT's volumes"}, "values": {"mean_charges_e": {"Ra": 1.73, "Rh": 1.47, "O": -0.95}, "charges_of_unlike_sites_e": {"Rh1": 1.52, "Rh2": 1.45, "O1": -0.89, "O2": -0.97}, "mean_basin_volumes_Å3": {"Ra": 31.2, "Rh": 11.9, "O": 13.2}}, "ground_state": {"method": "r²SCAN", "program": "our DFT code", "energy_above_hull_meV_per_atom": 57, "magnetic_order": "none"}, "notes_on_the_results": {"notes": ["The basins leave out 10% of the cell, where the density is under 0.001 electrons per bohr³."]}, "run_times": {"this_property": ["Our DFT code, r²SCAN single point with Bader charges (13 atoms, 8×8×8 k-mesh): 52 s on 4 vCPUs (Intel Xeon)."]}}